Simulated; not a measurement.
{"formula": "TiZnAl", "space_group": "Imma", "property": "magnetic ground state among collinear orders", "method": {"name": "r²SCAN", "program": "dft", "known_error": "On metals with no moment on V to Ni or in an f shell in our tests, it told rightly whether a magnet has a net moment or is an antiferromagnet in 4 of 7, gave moments to 7 of 18 that have no magnetic order, and made weak magnets' moments several times too large. Its competing phases and elements may have used any of our builds. Put on one zero, their energies agreed within 0.13 meV per atom in nine of ten, but about one magnetic run in fifty ended in another state."}, "notes": ["The moments are spins alone, and a site's is that within a sphere whose radius is about 0.4 of its atom's shortest bond.", "r²SCAN can give a metal moments that are too large, or that the real one lacks, and can choose the wrong order."], "caution": "Some of these results are doubtful; see the notes after them.", "structure": {"cell": {"a": 4.969, "b": 5.154, "c": 7.13}, "sites": [["Ti", "4e", 0, 0.25, 0.6301], ["Zn", "4c", 0.25, 0.25, 0.25], ["Al", "4a", 0, 0, 0]], "relaxed_in": "r²SCAN", "starting_structure": "a guess, made by putting other elements into another crystal's structure, and relaxing or resizing it with learned potentials"}, "values": {"magnetic_order": "antiferromagnetic", "kind_of_order_is_decided_in_this_method": false, "net_moment_μB_per_formula_unit": 0.0, "site_moments_μB": {"Ti": [0.69, -0.69], "Al": [0.03, -0.03, 0.0]}, "list_of_orders": [{"order": "parallel spins", "energy_meV_per_magnetic_atom": 0}, {"order": "the ground state's order (spins opposed in none of the Ti–Ti pairs at 3.02 Å, half at 3.17 Å and all at 5.16 Å)", "energy_meV_per_magnetic_atom": 0.2}, {"order": "spins opposed in 1/4 of the Ti–Ti pairs at 3.02 Å, 1/4 at 3.17 Å and half at 5.16 Å", "energy_meV_per_magnetic_atom": 15.1}, {"order": "spins opposed in none of the Ti–Ti pairs at 3.02 Å, half at 3.17 Å and none at 5.16 Å", "energy_meV_per_magnetic_atom": 16.7}, {"order": "spins opposed in all of the Ti–Ti pairs at 3.02 Å, half at 3.17 Å and all at 5.16 Å (0.2 μB on Ti)", "energy_meV_per_magnetic_atom": 40}]}, "ground_state": {"method": "r²SCAN", "program": "dft", "energy_above_hull_meV_per_atom": 18}, "notes_on_the_results": {"notes": ["By their coarse meshes of k-points, the list's energies can be several meV off.", "The magnetic order is undecided, since the lowest states are too close to rank with confidence. One of them has a net moment of 0.9 μB per formula unit, and the values are for another. Spins are parallel out to 3.02 Å, and opposed in half of the Ti–Ti pairs at 3.18 Å. The spins form (011) layers 1.0 to 3.2 Å apart, two up and two down.", "This is the lowest state found from 12 collinear starts. The list's distances and energies, per Ti, are from rougher runs with fewer k-points, on the structure relaxed from parallel spins. With the two compared states relaxed and with the full k-points, this state lies 3.6 meV per Ti below parallel spins. The list leaves out further states, from +25 up.", "In its magnetic order, a distortion strains the crystal by up to 0.5% and shifts atoms by up to 0.02 Å, which is averaged out in the structure that is given."]}}